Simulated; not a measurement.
{"formula": "Ca3MnN4", "space_group": "Pmn2_1", "property": "orbital make-up of the electronic states", "method": {"name": "r²SCAN, with Löwdin's projections of the states", "program": "our DFT code", "known_error": "In our tests on 61 crystals, our DFT code and VASP agreed within 0.05 eV on a centre and 1 point on a share nine times in ten, but another choice of orbitals often changes a share by 10 to 60% of itself, and typically moves a centre by 0.1 eV, or by 0.3 for an early metal's d and 0.7 for a metal's p."}, "notes": ["Our DFT code projects the states on free atoms' orbitals, made orthogonal by Löwdin's method, and our own script averages over energy, so counts and shares are approximate.", "A shell's centre is the mean energy of the middle 80% of its filled states, over all its element's atoms, and its marks are the means around their 10% and 90% points. Its count includes its share of the bonds, so a formally empty shell has one too.", "What a shell has below the lowest energy that is counted, as in the 2s bands of N, O and F, is left out, so its count can be short.", "Energies are from the Fermi level, and states are counted down to −12 eV. A shell may have gaps between its marks, so its centre is a mean and needn't be a level. Weight in a distant band can pull a mark far out, and the centre too.", "Densities of states are of both spins, and are converged to about 5%, except beside narrow peaks and in dips. Those at the Fermi level are averaged over about 0.1 eV, so beside a steep edge they take in its tail.", "The rest of the states lies in shells that aren't named, such as most elements' outer s, or in no orbital, as between the atoms. Most metals' empty p shells aren't projected on, so their neighbours' counts and shares take in part of that weight.", "The empty d shell of Ca is projected on for the shares, and not for the counts.", "The d shell of Ca is wide enough to take in part of the neighbours' states, so its weight at the Fermi level can be too high.", "The remaining notes are on the crystal's structure and ground state.", "r²SCAN can give a metal moments that are too large, or that the real one lacks, and can choose the wrong order."], "caution": "The crystal's structure or ground state is in some doubt; see the notes after the results.", "structure": {"cell": {"a": 7.446, "b": 6.451, "c": 5.141}, "sites": [["Ca", "2a", 0, 0.1396, 0], ["Ca", "4b", 0.2415, 0.3263, 0.5009], ["Mn", "2a", 0, 0.8183, 0.4473], ["N", "2a", 0, 0.0863, 0.5173], ["N", "2a", 0, 0.8093, 0.1164], ["N", "4b", 0.2006, 0.6931, 0.5319]], "relaxed_in": "r²SCAN", "starting_structure": "a guess, made by putting other elements into a known structure and scaling its cell"}, "values": {"filled_shells": {"Mn 3d": {"electrons_per_atom": 5.0, "centre_eV": -4.47, "lower_mark_eV": -5.0, "upper_mark_eV": -2.1}, "N 2p": {"electrons_per_atom": 4.4, "centre_eV": -3.03, "lower_mark_eV": -4.7, "upper_mark_eV": -1.4}}, "states_at_the_fermi_level_per_eV_per_atom": 0.33, "mean_states_per_eV_per_atom_in_ranges_from_the_fermi_level": {"−1.5 to 0 eV": 0.31, "−0.3 to 0 eV": 0.27, "0 to 0.3 eV": 0.35, "0 to 1.5 eV": 0.29}, "shares_at_the_fermi_level_percent": {"Mn 3d": 42, "N 2p": 42, "Ca 3d": 10, "the rest": 5}, "states_at_the_fermi_level_per_eV_per_atom_of_its_element": {"Ca 3d": 0.089, "Mn 3d": 1.11, "N 2p": 0.28}}, "ground_state": {"method": "r²SCAN", "program": "our DFT code", "energy_above_hull_meV_per_atom": 111, "magnetic_order": "ferromagnetic", "kind_of_order_is_decided_in_this_method": false}, "notes_on_the_results": {"notes": ["Within 1.5 eV of the Fermi level the density of states, per eV and atom and averaged over about 0.1 eV, is highest (1.34) at −1.40 eV. It stays above half of that from −1.88 to −1.27 eV, which reaches beyond those 1.5 eV. Unaveraged, it is under 0.002, as in a gap or a very light band, from about −1.08 to −0.48 eV.", "The remaining notes are on the crystal's structure and ground state.", "The magnetic order is undecided, since the lowest states are too close to rank with confidence.", "Without a U, r²SCAN may turn an insulating nitride with moments into a metal: in our tests HSE06 opened a gap of over 0.3 eV in 12 of 40 such metals."]}, "run_times": {"this_property": ["Our DFT code, r²SCAN single point with density of states, 2 runs (16 atoms, 210 k-points, 1,170-point k-mesh for the density of states, spin-polarised): 2.3 min each on 16 vCPUs (AMD EPYC).", "Of these, the runs added for the analysis of the shells (methods run: r²SCAN) used 37 vCPU-minutes.", "Of these, the runs added for the analysis of the Fermi level (methods run: r²SCAN) used 36 vCPU-minutes.", "A calculation may also rest on runs that weren't added for it."]}}